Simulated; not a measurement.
{"material": "amorphous Ge₃₂Te₆₈", "family": "chalcogenide glasses", "design": {"Ge": 32, "As": 0, "Sb": 0, "Si": 0, "Ga": 0, "chalcogens": {"Te": 100}}, "nominal_atomic_percent": {"Ge": 32, "Te": 68.0}, "method": "One small cell of this glass, which a learned potential quenched from the melt. r²SCAN-D3 in the DFT code relaxed the atoms without spin, in a cell whose volume the potential had set, and HSE06 was run on the result. A gap lies between a cell's highest filled and lowest empty levels at Γ. The gap without tail states leaves about four orbitals per hundred atoms out of each band. The formation energy is from the elements' crystals, with no correction. The quench is many orders of magnitude faster than any real melt's, and the glass has no hydrogen or pores, so a deposited film may be denser or lighter. This composition may crystallise or unmix when it is really melted. In tests r²SCAN-D3 lowered the potential's resting cells by 20 to 75 meV/atom, so the potential's structures are approximate.", "check_against_measurements": "None of these values has been checked against measurements.", "atoms_in_the_cell": {"Ge": 26, "Te": 55}, "shows_crystalline_order": false, "formation_energy_ev_per_atom": 0.057, "r2scan_gap_ev": 0.456, "r2scan_gap_without_tail_states_ev": 0.909, "hse06_gap_ev": 0.764, "hse06_gap_without_tail_states_ev": 1.255, "relaxation": {"converged": true, "steps": 12, "energy_change_ev": -2.244, "largest_force_left_ev_per_angstrom": 0.04}, "structure_from_the_learned_potential": {"cubic_cell_side_angstrom": 14.073, "positions_angstrom": {"Ge": [[4.517, 1.952, 2.741], [3.867, 11.443, 4.836], [1.775, 11.735, 8.065], [6.912, 2.155, 11.608], [0.044, 10.432, 4.318], [11.322, 13.714, 13.228], [13.474, 7.587, 1.163], [13.84, 5.339, 12.205], [5.988, 12.594, 11.567], [12.85, 10.243, 6.685], [13.19, 12.668, 10.419], [4.458, 2.239, 11.196], [9.374, 4.022, 10.232], [10.046, 8.274, 2.102], [5.957, 8.81, 11.133], [12.97, 9.026, 8.915], [9.581, 8.03, 4.607], [9.849, 12.08, 4.703], [6.846, 6.632, 2.803], [11.179, 10.361, 1.288], [7.665, 4.337, 3.349], [11.838, 0.867, 6.424], [11.923, 2.638, 10.343], [0.733, 1.726, 12.67], [1.834, 13.62, 2.168], [5.344, 5.651, 9.465]], "Te": [[5.718, 9.976, 8.788], [10.533, 5.758, 5.559], [4.274, 10.227, 2.552], [7.758, 8.103, 0.875], [2.058, 2.977, 2.424], [14.013, 13.336, 13.374], [1.899, 10.763, 10.521], [3.475, 13.684, 7.974], [4.442, 13.701, 1.57], [7.356, 0.105, 13.13], [10.836, 0.158, 10.606], [2.407, 13.596, 4.862], [1.664, 10.787, 1.831], [6.991, 7.928, 5.018], [13.299, 7.956, 3.771], [9.368, 0.13, 6.15], [12.804, 3.232, 13.539], [11.678, 6.77, 8.721], [6.762, 3.845, 5.753], [13.338, 12.782, 7.511], [2.328, 9.809, 6.295], [4.491, 6.724, 11.684], [10.152, 10.038, 6.441], [3.056, 2.926, 13.284], [7.644, 11.763, 3.337], [7.987, 6.138, 8.941], [1.355, 6.415, 14.002], [10.563, 1.576, 0.668], [12.001, 12.142, 3.085], [8.152, 4.191, 12.583], [2.987, 7.248, 3.965], [10.249, 3.977, 3.455], [5.038, 1.751, 5.289], [11.227, 6.274, 0.805], [2.836, 5.435, 6.091], [5.45, 10.519, 13.026], [0.997, 4.781, 9.975], [4.234, 3.353, 8.852], [6.264, 11.951, 5.728], [4.341, 7.266, 7.659], [11.774, 3.148, 7.658], [3.65, 13.757, 10.914], [0.58, 1.884, 10.011], [11.592, 6.544, 11.529], [1.138, 8.156, 9.967], [7.447, 12.082, 9.494], [12.972, 1.202, 4.089], [4.44, 5.955, 2.029], [6.601, 2.902, 1.469], [0.782, 3.125, 4.907], [8.432, 8.007, 11.032], [11.584, 10.492, 10.55], [7.962, 1.953, 9.247], [13.213, 9.78, 13.842], [9.692, 11.665, 13.706]]}}, "structure_relaxed_by_dft": {"cubic_cell_side_angstrom": 14.073, "positions_angstrom": {"Ge": [[4.384, 1.884, 2.83], [4.111, 11.284, 4.924], [1.567, 11.518, 8.258], [7.036, 2.12, 11.659], [0.418, 10.41, 4.486], [11.328, 13.847, 13.414], [13.668, 7.695, 1.384], [13.669, 5.44, 12.358], [6.108, 12.642, 11.609], [12.804, 10.262, 6.545], [13.21, 12.782, 10.241], [4.521, 2.084, 11.436], [9.259, 4.149, 10.046], [10.111, 8.301, 2.045], [5.919, 8.827, 11.054], [12.766, 9.095, 8.816], [9.568, 7.979, 4.496], [9.842, 12.191, 4.334], [6.896, 6.531, 2.619], [11.224, 10.391, 1.255], [7.59, 4.275, 3.324], [11.743, 0.813, 6.145], [11.877, 2.786, 10.312], [0.724, 1.902, 12.787], [1.575, 13.256, 2.172], [5.183, 5.551, 9.567]], "Te": [[5.453, 10.036, 8.765], [10.47, 5.752, 5.643], [4.527, 10.084, 2.659], [7.923, 7.949, 0.709], [2.084, 3.252, 2.672], [0.035, 13.473, 13.471], [1.95, 10.527, 10.746], [3.248, 13.568, 7.933], [4.086, 13.743, 1.465], [7.601, 0.064, 13.149], [10.941, 0.227, 10.791], [2.743, 13.492, 5.036], [1.992, 10.599, 1.569], [6.938, 7.917, 4.809], [13.549, 7.944, 3.962], [9.279, 0.35, 5.492], [12.751, 3.275, 13.569], [11.539, 6.77, 8.982], [6.174, 4.265, 5.481], [13.078, 12.871, 7.354], [2.555, 9.682, 6.34], [4.495, 6.774, 11.766], [10.113, 10.102, 6.113], [3.048, 3.084, 13.356], [7.65, 11.684, 3.046], [7.686, 6.27, 8.821], [1.388, 6.493, 14.012], [10.19, 1.325, 0.979], [12.079, 12.166, 3.002], [8.135, 4.268, 12.488], [3.392, 7.361, 4.077], [10.141, 3.834, 3.685], [5.177, 1.673, 5.309], [11.491, 6.301, 1.091], [2.315, 5.705, 6.224], [5.655, 10.505, 13.015], [0.975, 4.878, 10.185], [4.142, 3.202, 9.084], [6.556, 11.804, 5.677], [4.451, 6.946, 7.534], [11.948, 2.961, 7.537], [3.693, 13.667, 11.145], [0.547, 2.093, 10.124], [11.415, 6.721, 11.82], [1.052, 8.201, 9.561], [7.353, 11.922, 9.455], [13.033, 1.33, 3.925], [4.461, 6.117, 1.829], [6.53, 2.693, 1.564], [1.025, 2.835, 5.162], [8.405, 8.108, 10.733], [11.683, 10.623, 10.579], [7.859, 1.986, 9.217], [13.314, 9.795, 13.958], [9.767, 11.64, 13.594]]}}, "run_times": ["a learned potential's quench at 0.5 K/ps in LAMMPS, 4 melts to a run, 4 runs (400 atoms): 4,197 to 5,186 s each on 4 vCPUs (AMD EPYC, Intel Xeon).", "a learned potential's quench of 6 small cells in LAMMPS (81 atoms): 156 s on 4 vCPUs (Intel Xeon).", "r²SCAN-D3 relaxation, 6 runs (79 to 81 atoms): 152 to 741 s each on 16 vCPUs (AMD EPYC, Intel Xeon).", "r²SCAN-D3 single point, 6 runs (79 to 81 atoms): 11 to 29 s each on 16 vCPUs (AMD EPYC, Intel Xeon).", "HSE06 single point, 6 runs (79 to 81 atoms): 29 to 151 s each on 16 vCPUs (AMD EPYC, Intel Xeon)."]}